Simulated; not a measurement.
{"formula": "Ba2Pt3Si5", "space_group": "Ibam", "property": "Bader charges", "method": {"name": "r²SCAN, with Bader's analysis of the density", "program": "our DFT code", "known_error": "In our tests on over 100 crystals, our DFT code's and VASP's mean charges of an element differed by 0.01 e in the median, and by about 0.3 e at most, in perchlorates, where our DFT code's match a calculation with all the electrons."}, "notes": ["Sites are numbered by element in the order of the structure's list, and are given only where an element's atoms differ by 0.05 e or more.", "A Bader charge is not an oxidation state: in a salt it's usually smaller, and in an alloy it also counts how the atoms share the space.", "Our own script averages the atoms' charges, and gives any maximum of the density on a bond between two like atoms of a non-metal or metalloid to those atoms.", "Electrons between the atoms, as in an electride, count as an atom's unless the density has a maximum there.", "The values leave out spin–orbit coupling."], "structure": {"cell": {"a": 10.321, "b": 12.29, "c": 6.168}, "sites": [["Ba", "8j", 0.2411, 0.3726, 0], ["Pt", "4a", 0, 0, 0.25], ["Pt", "8j", 0.1106, 0.6302, 0], ["Si", "4b", 0.5, 0, 0.25], ["Si", "8g", 0, 0.2439, 0.25], ["Si", "8j", 0.1306, 0.1185, 0]], "relaxed_in": "r²SCAN", "starting_structure": "a guess, made by putting other elements into a known structure and scaling its cell"}, "values": {"mean_charges_e": {"Ba": 1.24, "Pt": -1.37, "Si": 0.33}, "charges_of_unlike_sites_e": {"Pt1": -1.11, "Pt2": -1.5, "Si1": 0.7, "Si2": 0.31, "Si3": 0.16}, "mean_basin_volumes_Å3": {"Ba": 22.6, "Pt": 24.1, "Si": 15.6}}, "ground_state": {"method": "r²SCAN", "program": "our DFT code", "energy_above_hull_meV_per_atom": 92, "magnetic_order": "none"}, "run_times": {"this_property": ["Our DFT code, r²SCAN single point with Bader charges (20 atoms, 256 k-points): 12 s on 16 vCPUs (AMD EPYC)."]}}